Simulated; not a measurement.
{"property": "how strain changes a point defect's energies", "host": "β-Ga2O3", "formula": "Ga2O3", "defect": "Fe on a site of Ga paired with an interstitial H", "symbol": "Fe_Ga–H_i", "method": "Plane-wave PAW DFT, in a supercell of 170 sites with one k-point away from Γ, Gaussian smearing of 0.01 eV and no symmetry, at 0 K and without vibrations, dispersion or spin–orbit coupling. Each charge starts from its own lowest site, structure and spin, which a search of many sites, rebonded shapes and random moves had found in r²SCAN and HSE06, without strain and with an older build. HSE06 relaxed the atoms to 0.005 eV/Å without strain, and to 0.01 at each strain of the series. DD-r²SCAN and r²SCAN each moved the atoms again, without strain. Each method has its own lattice and elastic constants, and its cutoff's middle is 510 eV in HSE06, 570 eV in DD-r²SCAN and 570 eV in r²SCAN. DD-r²SCAN is a dielectric-dependent global hybrid on r²SCAN, whose 26.5% of exact exchange is the inverse of r²SCAN's optical permittivity. G₀W₀ gives only the slope of the host's gap, on r²SCAN's orbitals and lattice and among 4×2×2 k-points, and warned that its gap or screening isn't converged. Each relaxed cell was searched for lower electronic states, with an open shell's net spin held. A strained one starts from the unstrained structure and magnetic order, so another form may come lower under strain. Dipoles come from the stress less the perfect supercell's, averaged over the defect's own symmetry. Charged formation energies have Kumagai and Oba's correction, with r²SCAN's static permittivity and its slope in the strain. Their dipoles take the band edge's own slope, in place of the program's estimated offset.", "known_error": "Against measurements, and as a share of their mean size, HSE06 missed the volumes of 12 dopants in Si, Ge, GaAs and diamond by 20% on average, the pressure shifts of 16 levels in Si, Ge, GaAs and InP by 19%, and the traceless dipoles of 6 defects in Si and diamond by 26%, with every clear sign right. Most of those levels' shifts are largely the band's own. No other host was checked, and so no oxide or nitride.", "definitions": "Strain and stress are positive in tension. The conventional cell's a lies along x and its b in the plane of x and y, and tensors are listed as xx, yy, zz, yz, xz and xy. The elastic dipole is minus the formation energy's slope in the strain, with the atoms' chemical potentials fixed. The relaxation volume is that energy's slope in the pressure, where 1 Å³ is 6.24 meV/GPa. It's the crystal's change of volume at a fixed number of sites. An atom's listed neighbours are only its nearest, and may leave out bonds that are over about a tenth longer. A charged defect's values depend on where its electrons go, and have the Fermi level tied to the valence band's top unless they name the conduction band. Where a strain splits either edge, dipoles and slopes take its mean, while the series takes the highest valence state and the lowest conduction one. Under biaxial strain the crystal is a film on the named plane with a free face, and under uniaxial stress a bar along the named direction with free sides, both by linear elasticity. The values hold only for the printed form and its copies under the host's symmetry. Any form on an unlike site or along an unlike bond wasn't strained, though it can lie close in energy and have slopes of the other sign.", "notes": ["At the charge +2: In the search this pair lay above its separated parts at every Fermi level, so it isn't bound, and would last only while they can't move.", "All the methods share a supercell and k-point that needn't have the host's symmetry. Where an unpaired electron has nearly equal orbitals to choose from, that can pick one or turn the dipole."], "host_crystal": {"space_group": "C2/m", "a_b_c_Å": {"HSE06": [12.279, 3.042, 5.808], "DD-r²SCAN": [12.163, 3.017, 5.77], "r²SCAN": [12.256, 3.04, 5.809]}, "β_in_HSE06_degrees": 103.8, "volume_per_atom_Å3": {"HSE06": 10.53, "DD-r²SCAN": 10.28, "r²SCAN": 10.51}, "bulk_modulus_GPa": {"HSE06": 181, "DD-r²SCAN": 197, "r²SCAN": 181}, "elastic_constants_in_HSE06_GPa": {"C11": 246, "C12": 127, "C13": 135, "C15": -19, "C22": 357, "C23": 81, "C25": 14, "C33": 358, "C35": 8, "C44": 52, "C46": 18, "C55": 76, "C66": 99}, "band_gap_eV": {"HSE06": 4.19, "DD-r²SCAN": 5.74, "r²SCAN": 3.02}, "gap_under_pressure_meV_per_GPa": {"HSE06": 46.3, "DD-r²SCAN": 44.7, "r²SCAN": 45.0, "G₀W₀": 53.8}, "dipole_to_add_per_unit_charge_for_the_conduction_band_in_HSE06_eV": [8.4, 7.8, 9.0, 0.0, -0.6, 0.0]}, "states": [{"charge": 2, "net_spin_μB": 4, "structure_in_HSE06": {"point_group_within_0.04_Å": "m", "in_words": "One H lies between the sites, with 1 O at 1.04 Å. One Fe has 5 O at 1.81 to 2.00 Å and 1 O at 2.18 Å, and lies on a site of Ga, which in the perfect crystal has 6 neighbours at a mean 2.00 Å. The largest moments, in μB, are 3.52 on Fe and 0.15 on O.", "nearest_atoms_Å": ["H -1.17 0.00 0.41", "Fe 1.17 0.00 -0.41", "O -1.00 0.00 -0.62", "O 1.35 1.39 -1.57", "O 1.35 -1.39 -1.57", "O 0.91 -1.42 0.91", "O 0.91 1.42 0.91", "O 3.05 0.00 0.25"]}, "Bader_charges_and_volumes_in_HSE06": "H +0.64 e and 1.0 Å³; Fe +2.02 e and 7.0 Å³; the perfect host's Ga +2.01 e and 7.7 Å³; the perfect host's O -1.34 e and 12.4 Å³", "elastic_dipole_eV": {"HSE06": [4.3, -0.2, 3.6, 0.0, 1.1, 0.0], "r²SCAN": [3.5, -0.3, 4.0, 0.0, 0.8, 0.0]}, "relaxation_volume_Å3": {"HSE06": 2.5, "DD-r²SCAN": 2.5, "r²SCAN": 2.3}, "relaxation_volume_with_the_Fermi_level_at_the_conduction_band_Å3": {"HSE06": 17.4, "DD-r²SCAN": 16.9, "r²SCAN": 16.7}, "slopes_of_the_formation_energy": {"meV_per_%_of_biaxial_strain": {"(0 0 1)": {"HSE06": -21, "DD-r²SCAN": -22, "r²SCAN": -8}}, "meV_per_%_of_strain_under_uniaxial_stress": {"[1 0 0]": {"HSE06": -36, "DD-r²SCAN": -33, "r²SCAN": -25}}}}, {"charge": 1, "net_spin_μB": 5, "structure_in_HSE06": {"point_group_within_0.04_Å": "m", "in_words": "One H lies between the sites, with 1 O at 1.04 Å. One Fe has 3 O at 1.92 to 1.97 Å and 3 O at 2.13 to 2.17 Å, and lies on a site of Ga, which in the perfect crystal has 6 neighbours at a mean 2.00 Å. The largest moments, in μB, are 4.22 on Fe, 0.16 on O, 0.16 on O and 0.13 on O.", "nearest_atoms_Å": ["H -1.16 0.00 0.45", "Fe 1.16 0.00 -0.45", "O -1.00 0.00 -0.58", "O 1.34 1.53 -1.59", "O 1.34 -1.53 -1.59", "O 2.99 0.00 0.27", "O 0.89 -1.53 1.00", "O 0.88 1.53 1.00"]}, "Bader_charges_and_volumes_in_HSE06": "H +0.64 e and 1.0 Å³; Fe +1.96 e and 7.7 Å³", "elastic_dipole_eV": {"HSE06": [5.1, 4.9, 5.5, 0.0, 0.8, 0.0], "DD-r²SCAN": [5.3, 5.3, 6.1, 0.0, 0.9, 0.0], "r²SCAN": [4.7, 4.8, 5.6, 0.0, 0.7, 0.0]}, "relaxation_volume_Å3": {"HSE06": 4.6, "DD-r²SCAN": 4.5, "r²SCAN": 4.4}, "relaxation_volume_with_the_Fermi_level_at_the_conduction_band_Å3": {"HSE06": 12.0, "DD-r²SCAN": 11.7, "r²SCAN": 11.6}, "slopes_of_the_formation_energy": {"meV_per_%_of_biaxial_strain": {"(0 0 1)": {"HSE06": -68, "DD-r²SCAN": -70, "r²SCAN": -60}}, "meV_per_%_of_strain_under_uniaxial_stress": {"[1 0 0]": {"HSE06": -22, "DD-r²SCAN": -21, "r²SCAN": -16}}}}, {"charge": 0, "net_spin_μB": 4, "structure_in_HSE06": {"point_group_within_0.04_Å": "1", "in_words": "One Fe has 6 O at 1.99 to 2.30 Å, and lies on a site of Ga, which in the perfect crystal has 6 neighbours at a mean 2.00 Å. One H lies between the sites, with 1 O at 0.98 Å. The host's other largest moves are O by 0.34 Å. The largest moments, in μB, are 3.63 on Fe.", "nearest_atoms_Å": ["Fe -0.69 1.06 0.81", "H 0.68 -1.06 -0.81", "O -0.21 -0.72 -0.56", "O -2.64 1.01 0.41", "O -0.28 2.67 -0.40", "O 1.26 1.01 1.51", "O -0.83 2.68 2.25", "O -0.84 -0.62 2.21"]}, "Bader_charges_and_volumes_in_HSE06": "Fe +1.48 e and 9.4 Å³; H +0.61 e and 1.4 Å³", "elastic_dipole_eV": {"HSE06": [7.3, 8.3, 5.2, -0.9, 2.7, 0.8], "DD-r²SCAN": [8.1, 9.2, 5.6, -1.0, 2.9, 0.7], "r²SCAN": [7.1, 8.2, 4.6, -1.0, 2.6, 0.7]}, "relaxation_volume_Å3": {"HSE06": 6.3, "DD-r²SCAN": 6.4, "r²SCAN": 6.1}, "slopes_of_the_formation_energy": {"meV_per_%_of_biaxial_strain": {"(0 0 1)": {"HSE06": -128, "DD-r²SCAN": -143, "r²SCAN": -128}}, "meV_per_%_of_strain_under_uniaxial_stress": {"[1 0 0]": {"HSE06": -41, "DD-r²SCAN": -47, "r²SCAN": -41}}}}], "levels": [{"transition": "(+2/+1)", "above_the_valence_band_eV": {"HSE06": 0.31, "DD-r²SCAN": 0.61, "r²SCAN": 0.16}, "growth_of_its_distance_from_the_valence_band_meV_per_GPa": {"HSE06": 13, "DD-r²SCAN": 12, "r²SCAN": 13}, "growth_of_its_distance_from_the_conduction_band_meV_per_GPa": {"HSE06": 34, "DD-r²SCAN": 32, "r²SCAN": 32}}, {"transition": "(+1/0)", "above_the_valence_band_eV": {"HSE06": 3.07, "DD-r²SCAN": 3.9, "r²SCAN": 2.54}, "growth_of_its_distance_from_the_valence_band_meV_per_GPa": {"HSE06": 11, "DD-r²SCAN": 12, "r²SCAN": 10}, "growth_of_its_distance_from_the_conduction_band_meV_per_GPa": {"HSE06": 36, "DD-r²SCAN": 33, "r²SCAN": 35}}], "agreement_of_the_methods": "Each of the defect's volumes and slopes has 3 methods. Of the 15 that aren't close to zero, they agree on every sign, and their range is a median 10% of the largest size. They agree on the order of the charges' volumes.", "series_in_HSE06": {"hydrostatic_pressure": {"volume_change_%": [-1.5, 0.0, 1.5], "pressure_GPa": [2.8, 0.0, -2.63], "band_gap_eV": [4.316, 4.19, 4.065], "charge_+2": {"change_in_formation_energy_meV": [42, 0, -47], "the_same_at_the_conduction_band_meV": [293, 0, -297], "mean_distance_from_H_to_its_1_nearest_O_Å": [1.039, 1.037, 1.035], "mean_distance_from_Fe_to_its_5_nearest_O_Å": [1.901, 1.908, 1.915]}, "charge_+1": {"change_in_formation_energy_meV": [77, 0, -77], "the_same_at_the_conduction_band_meV": [203, 0, -202], "mean_distance_from_H_to_its_1_nearest_O_Å": [1.048, 1.045, 1.044], "mean_distance_from_Fe_to_its_5_nearest_O_Å": [2.003, 2.011, 2.019]}, "charge_0": {"change_in_formation_energy_meV": [106, 0, -106], "mean_distance_from_Fe_to_its_5_nearest_O_Å": [2.086, 2.097, 2.108], "mean_distance_from_H_to_its_1_nearest_O_Å": [0.984, 0.981, 0.978]}, "(+2/+1)_above_the_valence_band_eV": [0.347, 0.312, 0.281], "(+1/0)_above_the_valence_band_eV": [3.104, 3.046]}, "biaxial_strain_on_(0 0 1)": {"strain_%": [-2.0, -1.0, 0.0, 1.0, 2.0], "stress_GPa": [-7.17, -3.62, 0.0, 3.62, 7.17], "volume_change_per_unit_strain": 1.39, "band_gap_eV": [4.386, 4.293, 4.19, 4.038, 3.861], "rise_of_the_valence_top_beyond_its_mean_slope_meV": [-2, -1, 0, 41, 98], "charge_+2": {"change_in_formation_energy_meV": [7, 13, 0, 53, 125], "the_same_at_the_conduction_band_meV": [399, 219, 0, -252, -534], "mean_distance_from_H_to_its_1_nearest_O_Å": [1.028, 1.034, 1.037, 1.039, 1.042], "mean_distance_from_Fe_to_its_5_nearest_O_Å": [1.895, 1.902, 1.908, 1.914, 1.921]}, "charge_+1": {"change_in_formation_energy_meV": [120, 63, 0, -29, -49], "the_same_at_the_conduction_band_meV": [316, 166, 0, -181, -378], "mean_distance_from_H_to_its_1_nearest_O_Å": [1.036, 1.041, 1.045, 1.049, 1.052], "mean_distance_from_Fe_to_its_5_nearest_O_Å": [1.995, 2.003, 2.011, 2.019, 2.027]}, "charge_0": {"change_in_formation_energy_meV": [263, 129, 0, -127, -255], "mean_distance_from_Fe_to_its_5_nearest_O_Å": [2.075, 2.085, 2.097, 2.108, 2.12], "mean_distance_from_H_to_its_1_nearest_O_Å": [0.986, 0.984, 0.981, 0.979, 0.976]}, "(+2/+1)_above_the_valence_band_eV": [0.425, 0.362, 0.312, 0.23, 0.138]}, "uniaxial_stress_along_[1 0 0]": {"strain_%": [-1.0, 0.0, 1.0], "stress_GPa": [-1.6, 0.0, 1.59], "volume_change_per_unit_strain": 0.39, "band_gap_eV": [4.221, 4.19, 4.157], "charge_+2": {"change_in_formation_energy_meV": [33, 0, -35], "the_same_at_the_conduction_band_meV": [95, 0, -101], "mean_distance_from_H_to_its_1_nearest_O_Å": [1.034, 1.037, 1.04], "mean_distance_from_Fe_to_its_5_nearest_O_Å": [1.909, 1.908, 1.907]}, "charge_+1": {"change_in_formation_energy_meV": [21, 0, -20], "the_same_at_the_conduction_band_meV": [52, 0, -53], "mean_distance_from_H_to_its_1_nearest_O_Å": [1.042, 1.045, 1.05], "mean_distance_from_Fe_to_its_5_nearest_O_Å": [2.012, 2.011, 2.01]}, "charge_0": {"change_in_formation_energy_meV": [42, 0, -40], "mean_distance_from_Fe_to_its_5_nearest_O_Å": [2.093, 2.097, 2.1], "mean_distance_from_H_to_its_1_nearest_O_Å": [0.982, 0.981, 0.98]}, "(+2/+1)_above_the_valence_band_eV": [0.299, 0.312, 0.326]}}, "run_times": ["HSE06 relaxation and search for lower states of the perfect supercell, in the DFT code (170 atoms): 29 s on one H200.", "HSE06 relaxation and search for lower states, in the DFT code, 3 runs (171 atoms): 34 to 53 s each on one H100.", "HSE06 relaxations and searches for lower states under strain of the perfect supercell, in the DFT code, 2 runs (170 atoms): 53 to 57 s each on one H200.", "HSE06 relaxations and searches for lower states under strain of the perfect supercell, in the DFT code (170 atoms): 91 s on one H100.", "HSE06 relaxations and searches for lower states under strain, in the DFT code, 3 runs (171 atoms): 198 to 370 s each on one H100.", "DD-r²SCAN relaxation and search for lower states of the perfect supercell, in the DFT code (170 atoms): 42 s on one H200.", "DD-r²SCAN relaxation and search for lower states, in the DFT code, 3 runs (171 atoms): 43 to 77 s each on one H100.", "r²SCAN relaxation and search for lower states of the perfect supercell, in the DFT code (170 atoms): 139 s on 8 vCPUs (AMD EPYC).", "r²SCAN relaxation and search for lower states, in the DFT code, 3 runs (171 atoms): 303 to 616 s each on 8 vCPUs (AMD EPYC 9755)."]}